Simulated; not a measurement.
{"series": "Reactions of MoBr4 in the gas: exchange at Mo–Br", "what_changes": "the other molecule", "about": "These values are gathered from the members' own records, and the series may have further members that aren't given here. A pair of members is compared in the methods that have both. The methods disagree on it if two put it in opposite orders, each by more than any stated margin, and it's otherwise too close to tell if one is within that margin. Signs are counted likewise. A percentage is null where the mean size is within the margin. Agreement between methods doesn't show that they're right.", "quantities": [{"quantity": "the reaction's enthalpy at 298 K, in kJ/mol", "methods_and_checks": ["Single points in def2-TZVPD in PySCF, on ωB97X-D3(BJ) structures (or in a few cases ωB97X-V's) that the learned potential OrbMol-v2 proposed, with harmonic thermal terms. Each is one reaction of free molecules in the gas, which was listed by rule, and the pair may react faster in another way. Against measurements on small molecules, ωB97M-V missed three of our five marks. Its reaction enthalpies are off by 7 kJ/mol on average (8%) in 27 cases with no transition metal, which passed, and by 20 (24%) in 14 with one, which missed. Its 16 rates of abstraction are off threefold on average, which passed. Its 12 other rates are off twentyfold, and their changes between like cases by 106%, which missed. The worst are its only two of transition metals: Ti(NMe2)4 with NH3 is ten million times too slow, for no known reason, and Fe(CO)4 with H2, which changes spin, 20,000 times too fast. Its 20 activation energies are off by 7 kJ/mol (42%), which missed. In that order CCSD(T), which lacks that Ti case, is off by 6%, 16%, elevenfold, eightfold and 21%. Four more cases have no calculated rate. Nearly all the rates are of silanes and germanes, and none is of Mo, W, Ru, Rh or Ir, nor of an exchange between centres, a silylation, an addition to an oxo or a transfer of O."], "members": [{"member": "MoBr4 + (CH3)2NNH2 → Mo(CH3N(CH3)NH)Br3 + HBr (MoBr4 as a triplet) (Mo(CH3N(CH3)NH)Br3 as a triplet)", "note": "Its own record has doubts.", "ωB97M-V": -24.3, "PW6B95-D3(BJ)": -12.0, "PBE0-D3(BJ)": -13.9, "r²SCAN-D4": -9.3}, {"member": "MoBr4 + (CH3)3CNH2 → Mo((CH3)3CNH)Br3 + HBr (MoBr4 as a triplet) (Mo((CH3)3CNH)Br3 as a triplet)", "ωB97M-V": 8.5, "PW6B95-D3(BJ)": 19.2, "PBE0-D3(BJ)": 15.2, "r²SCAN-D4": 20.0}, {"member": "MoBr4 + Al(C2H5)3 → Mo(C2H5)Br3 + Al(C2H5)2Br (MoBr4 as a triplet) (Mo(C2H5)Br3 as a triplet)", "note": "Its own record has doubts.", "ωB97M-V": -72.6, "PW6B95-D3(BJ)": -64.4, "PBE0-D3(BJ)": -68.4, "r²SCAN-D4": -65.9}, {"member": "MoBr4 + Al(CH3)2Cl → MoBr3Cl + Al(CH3)2Br (MoBr4 as a triplet) (MoBr3Cl as a triplet)", "ωB97M-V": 7.1, "PW6B95-D3(BJ)": 9.5, "PBE0-D3(BJ)": 7.8, "r²SCAN-D4": 8.0}, {"member": "MoBr4 + Al(CH3)3 → Mo(CH3)Br3 + Al(CH3)2Br (MoBr4 as a triplet) (Mo(CH3)Br3 as a triplet)", "note": "Its own record has doubts.", "ωB97M-V": -54.8, "PW6B95-D3(BJ)": -44.7, "PBE0-D3(BJ)": -49.1, "r²SCAN-D4": -47.2}, {"member": "MoBr4 + Al(N(CH3)2)3 → Mo(N(CH3)2)Br3 + Al(N(CH3)2)2Br (MoBr4 as a triplet) (Mo(N(CH3)2)Br3 as a triplet)", "ωB97M-V": -70.2, "PW6B95-D3(BJ)": -60.1, "PBE0-D3(BJ)": -67.9, "r²SCAN-D4": -62.2}, {"member": "MoBr4 + AlCl3 → MoBr3Cl + AlBrCl2 (MoBr4 as a triplet) (MoBr3Cl as a triplet)", "ωB97M-V": 7.6, "PW6B95-D3(BJ)": 9.5, "PBE0-D3(BJ)": 8.2, "r²SCAN-D4": 8.5}, {"member": "MoBr4 + AlH(CH3)2 → MoHBr3 + Al(CH3)2Br (MoBr4 as a triplet) (MoHBr3 as a triplet)", "ωB97M-V": -61.4, "PW6B95-D3(BJ)": -46.9, "PBE0-D3(BJ)": -51.2, "r²SCAN-D4": -48.8}, {"member": "MoBr4 + AlH3 → MoHBr3 + AlH2Br (MoBr4 as a triplet) (MoHBr3 as a triplet)", "note": "Its own record has doubts.", "ωB97M-V": -51.5, "PW6B95-D3(BJ)": -37.5, "PBE0-D3(BJ)": -41.3, "r²SCAN-D4": -39.5}, {"member": "MoBr4 + AlI3 → MoBr3I + AlBrI2 (MoBr4 as a triplet) (MoBr3I as a triplet)", "ωB97M-V": -8.8, "PW6B95-D3(BJ)": -10.6, "PBE0-D3(BJ)": -9.1, "r²SCAN-D4": -10.3}, {"member": "MoBr4 + BCl3 → MoBr3Cl + BBrCl2 (MoBr4 as a triplet) (MoBr3Cl as a triplet)", "note": "Its own record has doubts.", "ωB97M-V": 18.2, "PW6B95-D3(BJ)": 20.2, "PBE0-D3(BJ)": 19.0, "r²SCAN-D4": 18.1}, {"member": "MoBr4 + BH3 → MoHBr3 + BH2Br (MoBr4 as a triplet) (MoHBr3 as a triplet)", "ωB97M-V": 21.8, "PW6B95-D3(BJ)": 33.4, "PBE0-D3(BJ)": 28.3, "r²SCAN-D4": 32.5}, {"member": "MoBr4 + CH3CH(CH3)OH → Mo(CH3CH(CH3)O)Br3 + HBr (MoBr4 as a triplet) (Mo(CH3CH(CH3)O)Br3 as a triplet)", "ωB97M-V": 3.7, "PW6B95-D3(BJ)": 13.7, "PBE0-D3(BJ)": 14.3, "r²SCAN-D4": 10.8}, {"member": "MoBr4 + CH3OH → Mo(CH3O)Br3 + HBr (MoBr4 as a triplet) (Mo(CH3O)Br3 as a triplet)", "ωB97M-V": 13.3, "PW6B95-D3(BJ)": 25.5, "PBE0-D3(BJ)": 25.3, "r²SCAN-D4": 20.1}, {"member": "MoBr4 + H2O2 → Mo(OOH)Br3 + HBr (MoBr4 as a triplet) (Mo(OOH)Br3 as a triplet)", "ωB97M-V": -0.7, "PW6B95-D3(BJ)": 10.9, "PBE0-D3(BJ)": 11.4, "r²SCAN-D4": -4.3}, {"member": "MoBr4 + HCOOH → Mo(HCOO)Br3 + HBr (MoBr4 as a triplet) (Mo(HCOO)Br3 as a triplet)", "ωB97M-V": 17.0, "PW6B95-D3(BJ)": 28.3, "PBE0-D3(BJ)": 31.5, "r²SCAN-D4": 22.1}, {"member": "MoBr4 + HCl → MoBr3Cl + HBr (MoBr4 as a triplet) (MoBr3Cl as a triplet)", "note": "Its own record has doubts.", "ωB97M-V": 5.7, "PW6B95-D3(BJ)": 8.5, "PBE0-D3(BJ)": 8.3, "r²SCAN-D4": 6.1}, {"member": "MoBr4 + HI → MoBr3I + HBr (MoBr4 as a triplet) (MoBr3I as a triplet)", "ωB97M-V": 2.1, "PW6B95-D3(BJ)": -2.5, "PBE0-D3(BJ)": -2.4, "r²SCAN-D4": -0.2}, {"member": "MoBr4 + HN(CH3)2 → Mo(N(CH3)2)Br3 + HBr (MoBr4 as a triplet) (Mo(N(CH3)2)Br3 as a triplet)", "ωB97M-V": 9.5, "PW6B95-D3(BJ)": 21.5, "PBE0-D3(BJ)": 16.5, "r²SCAN-D4": 18.4}, {"member": "MoBr4 + N2H4 → Mo(NH2NH)Br3 + HBr (MoBr4 as a triplet) (Mo(NH2NH)Br3 as a triplet)", "note": "Its own record has doubts.", "ωB97M-V": -12.1, "PW6B95-D3(BJ)": 0.7, "PBE0-D3(BJ)": -2.3, "r²SCAN-D4": -1.2}, {"member": "MoBr4 + Si2Cl6 → Mo(SiCl3)Br3 + SiBrCl3 (MoBr4 as a triplet) (Mo(SiCl3)Br3 as a triplet)", "ωB97M-V": -12.0, "PW6B95-D3(BJ)": -0.5, "PBE0-D3(BJ)": 0.8, "r²SCAN-D4": 7.0}, {"member": "MoBr4 + Si2H6 → Mo(SiH3)Br3 + SiH3Br (MoBr4 as a triplet) (Mo(SiH3)Br3 as a triplet)", "ωB97M-V": -4.7, "PW6B95-D3(BJ)": 9.8, "PBE0-D3(BJ)": 10.1, "r²SCAN-D4": 16.8}, {"member": "MoBr4 + Si2H6 → MoHBr3 + SiH3SiH2Br (MoBr4 as a triplet) (MoHBr3 as a triplet)", "ωB97M-V": 24.9, "PW6B95-D3(BJ)": 39.6, "PBE0-D3(BJ)": 35.1, "r²SCAN-D4": 41.1}, {"member": "MoBr4 + SiCl4 → MoBr3Cl + SiBrCl3 (MoBr4 as a triplet) (MoBr3Cl as a triplet)", "note": "Its own record has doubts.", "ωB97M-V": 13.5, "PW6B95-D3(BJ)": 15.0, "PBE0-D3(BJ)": 13.7, "r²SCAN-D4": 14.1}, {"member": "MoBr4 + SiH(CH3)3 → MoHBr3 + SiBr(CH3)3 (MoBr4 as a triplet) (MoHBr3 as a triplet)", "ωB97M-V": -2.3, "PW6B95-D3(BJ)": 14.7, "PBE0-D3(BJ)": 8.8, "r²SCAN-D4": 13.9}, {"member": "MoBr4 + SiH2Cl2 → Mo(SiHCl2)Br3 + HBr (MoBr4 as a triplet) (Mo(SiHCl2)Br3 as a triplet)", "ωB97M-V": 78.5, "PW6B95-D3(BJ)": 84.5, "PBE0-D3(BJ)": 78.4, "r²SCAN-D4": 91.6}, {"member": "MoBr4 + SiH2Cl2 → MoBr3Cl + SiH2BrCl (MoBr4 as a triplet) (MoBr3Cl as a triplet)", "ωB97M-V": 11.6, "PW6B95-D3(BJ)": 13.4, "PBE0-D3(BJ)": 11.8, "r²SCAN-D4": 11.9}, {"member": "MoBr4 + SiH2Cl2 → MoHBr3 + SiHBrCl2 (MoBr4 as a triplet) (MoHBr3 as a triplet)", "note": "Its own record has doubts.", "ωB97M-V": 22.0, "PW6B95-D3(BJ)": 37.1, "PBE0-D3(BJ)": 32.3, "r²SCAN-D4": 36.5}, {"member": "MoBr4 + SiH2I2 → MoBr3I + SiH2BrI (MoBr4 as a triplet) (MoBr3I as a triplet)", "ωB97M-V": -9.1, "PW6B95-D3(BJ)": -11.1, "PBE0-D3(BJ)": -9.4, "r²SCAN-D4": -9.9}, {"member": "MoBr4 + SiH3N(CH3)2 → Mo(N(CH3)2)Br3 + SiH3Br (MoBr4 as a triplet) (Mo(N(CH3)2)Br3 as a triplet)", "note": "Its own record has doubts.", "ωB97M-V": -26.7, "PW6B95-D3(BJ)": -17.9, "PBE0-D3(BJ)": -24.3, "r²SCAN-D4": -20.6}, {"member": "MoBr4 + SiH4 → Mo(SiH3)Br3 + HBr (MoBr4 as a triplet) (Mo(SiH3)Br3 as a triplet)", "ωB97M-V": 84.8, "PW6B95-D3(BJ)": 94.0, "PBE0-D3(BJ)": 86.8, "r²SCAN-D4": 99.0}, {"member": "MoBr4 + SiHCl3 → Mo(SiCl3)Br3 + HBr (MoBr4 as a triplet) (Mo(SiCl3)Br3 as a triplet)", "ωB97M-V": 75.4, "PW6B95-D3(BJ)": 80.2, "PBE0-D3(BJ)": 74.4, "r²SCAN-D4": 88.3}, {"member": "MoBr4 + TiCl4 → MoBr3Cl + TiBrCl3 (MoBr4 as a triplet) (MoBr3Cl as a triplet)", "note": "Its own record has doubts.", "ωB97M-V": 7.1, "PW6B95-D3(BJ)": 7.2, "PBE0-D3(BJ)": 7.0, "r²SCAN-D4": 6.3}, {"member": "MoBr4 + Zn(C2H5)2 → Mo(C2H5)Br3 + Zn(C2H5)Br (MoBr4 as a triplet) (Mo(C2H5)Br3 as a triplet)", "ωB97M-V": -74.1, "PW6B95-D3(BJ)": -66.2, "PBE0-D3(BJ)": -70.0, "r²SCAN-D4": -64.8}], "agreement": {"margin": 4.0, "all methods": {"on_each_member's_sign": {"agree": 27, "disagree": 3, "too_close_to_tell": 4}, "on_each_pair's_order": {"agree": 450, "disagree": 18, "too_close_to_tell": 93}}, "PW6B95-D3(BJ) against ωB97M-V": {"on_each_member's_sign": {"agree": 27, "disagree": 1, "too_close_to_tell": 6}, "on_each_pair's_order": {"agree": 475, "disagree": 8, "too_close_to_tell": 78}, "mean_difference": 8.09, "mean_absolute_difference_as_percent_of_the_mean_size": 31.8, "mean_absolute_difference_in_changes_between_members_as_percent_of_their_mean_size": 15.7}, "PBE0-D3(BJ) against ωB97M-V": {"on_each_member's_sign": {"agree": 27, "disagree": 1, "too_close_to_tell": 6}, "on_each_pair's_order": {"agree": 470, "disagree": 4, "too_close_to_tell": 87}, "mean_difference": 5.55, "mean_absolute_difference_as_percent_of_the_mean_size": 21.9, "mean_absolute_difference_in_changes_between_members_as_percent_of_their_mean_size": 14.8}, "r²SCAN-D4 against ωB97M-V": {"on_each_member's_sign": {"agree": 27, "disagree": 2, "too_close_to_tell": 5}, "on_each_pair's_order": {"agree": 465, "disagree": 15, "too_close_to_tell": 81}, "mean_difference": 7.64, "mean_absolute_difference_as_percent_of_the_mean_size": 30.3, "mean_absolute_difference_in_changes_between_members_as_percent_of_their_mean_size": 18.9}}}, {"quantity": "the enthalpy of the fastest path's highest saddle over the free reactants at 298 K, in kJ/mol", "methods_and_checks": ["Single points in def2-TZVPD in PySCF, on ωB97X-D3(BJ) structures (or in a few cases ωB97X-V's) that the learned potential OrbMol-v2 proposed, with harmonic thermal terms. Each is one reaction of free molecules in the gas, which was listed by rule, and the pair may react faster in another way. Against measurements on small molecules, ωB97M-V missed three of our five marks. Its reaction enthalpies are off by 7 kJ/mol on average (8%) in 27 cases with no transition metal, which passed, and by 20 (24%) in 14 with one, which missed. Its 16 rates of abstraction are off threefold on average, which passed. Its 12 other rates are off twentyfold, and their changes between like cases by 106%, which missed. The worst are its only two of transition metals: Ti(NMe2)4 with NH3 is ten million times too slow, for no known reason, and Fe(CO)4 with H2, which changes spin, 20,000 times too fast. Its 20 activation energies are off by 7 kJ/mol (42%), which missed. In that order CCSD(T), which lacks that Ti case, is off by 6%, 16%, elevenfold, eightfold and 21%. Four more cases have no calculated rate. Nearly all the rates are of silanes and germanes, and none is of Mo, W, Ru, Rh or Ir, nor of an exchange between centres, a silylation, an addition to an oxo or a transfer of O."], "members": [{"member": "MoBr4 + (CH3)2NNH2 → Mo(CH3N(CH3)NH)Br3 + HBr (MoBr4 as a triplet) (Mo(CH3N(CH3)NH)Br3 as a triplet)", "note": "Its own record has doubts.", "ωB97M-V": -22.3, "PW6B95-D3(BJ)": -13.5, "PBE0-D3(BJ)": -18.7, "r²SCAN-D4": -10.8}, {"member": "MoBr4 + (CH3)3CNH2 → Mo((CH3)3CNH)Br3 + HBr (MoBr4 as a triplet) (Mo((CH3)3CNH)Br3 as a triplet)", "ωB97M-V": 37.3, "PW6B95-D3(BJ)": 38.8, "PBE0-D3(BJ)": 27.5, "r²SCAN-D4": 30.4}, {"member": "MoBr4 + Al(CH3)3 → Mo(CH3)Br3 + Al(CH3)2Br (MoBr4 as a triplet) (Mo(CH3)Br3 as a triplet)", "note": "Its own record has doubts.", "ωB97M-V": -75.5, "PW6B95-D3(BJ)": -80.3, "PBE0-D3(BJ)": -77.0, "r²SCAN-D4": -67.0}, {"member": "MoBr4 + AlH3 → MoHBr3 + AlH2Br (MoBr4 as a triplet) (MoHBr3 as a triplet)", "note": "Its own record has doubts.", "ωB97M-V": -65.4, "PW6B95-D3(BJ)": -68.6, "PBE0-D3(BJ)": -68.5, "r²SCAN-D4": -53.4}, {"member": "MoBr4 + BCl3 → MoBr3Cl + BBrCl2 (MoBr4 as a triplet) (MoBr3Cl as a triplet)", "note": "Its own record has doubts.", "ωB97M-V": 18.5, "PW6B95-D3(BJ)": 20.1, "PBE0-D3(BJ)": 16.0, "r²SCAN-D4": 25.3}, {"member": "MoBr4 + CH3CH(CH3)OH → Mo(CH3CH(CH3)O)Br3 + HBr (MoBr4 as a triplet) (Mo(CH3CH(CH3)O)Br3 as a triplet)", "ωB97M-V": -5.2, "PW6B95-D3(BJ)": 3.9, "PBE0-D3(BJ)": -4.3, "r²SCAN-D4": -6.4}, {"member": "MoBr4 + CH3OH → Mo(CH3O)Br3 + HBr (MoBr4 as a triplet) (Mo(CH3O)Br3 as a triplet)", "ωB97M-V": 5.0, "PW6B95-D3(BJ)": 14.6, "PBE0-D3(BJ)": 6.9, "r²SCAN-D4": 2.5}, {"member": "MoBr4 + H2O2 → Mo(OOH)Br3 + HBr (MoBr4 as a triplet) (Mo(OOH)Br3 as a triplet)", "ωB97M-V": 8.7, "PW6B95-D3(BJ)": 16.0, "PBE0-D3(BJ)": 10.6, "r²SCAN-D4": -3.6}, {"member": "MoBr4 + HCOOH → Mo(HCOO)Br3 + HBr (MoBr4 as a triplet) (Mo(HCOO)Br3 as a triplet)", "ωB97M-V": 26.4, "PW6B95-D3(BJ)": 35.6, "PBE0-D3(BJ)": 37.4, "r²SCAN-D4": 33.0}, {"member": "MoBr4 + HCl → MoBr3Cl + HBr (MoBr4 as a triplet) (MoBr3Cl as a triplet)", "note": "Its own record has doubts.", "ωB97M-V": 57.8, "PW6B95-D3(BJ)": 57.5, "PBE0-D3(BJ)": 54.5, "r²SCAN-D4": 57.9}, {"member": "MoBr4 + HI → MoBr3I + HBr (MoBr4 as a triplet) (MoBr3I as a triplet)", "ωB97M-V": 55.1, "PW6B95-D3(BJ)": 47.3, "PBE0-D3(BJ)": 42.2, "r²SCAN-D4": 51.9}, {"member": "MoBr4 + HN(CH3)2 → Mo(N(CH3)2)Br3 + HBr (MoBr4 as a triplet) (Mo(N(CH3)2)Br3 as a triplet)", "ωB97M-V": 29.4, "PW6B95-D3(BJ)": 36.1, "PBE0-D3(BJ)": 17.1, "r²SCAN-D4": 14.0}, {"member": "MoBr4 + N2H4 → Mo(NH2NH)Br3 + HBr (MoBr4 as a triplet) (Mo(NH2NH)Br3 as a triplet)", "note": "Its own record has doubts.", "ωB97M-V": -21.8, "PW6B95-D3(BJ)": -10.7, "PBE0-D3(BJ)": -18.0, "r²SCAN-D4": -14.4}, {"member": "MoBr4 + Si2Cl6 → Mo(SiCl3)Br3 + SiBrCl3 (MoBr4 as a triplet) (Mo(SiCl3)Br3 as a triplet)", "ωB97M-V": 171.8, "PW6B95-D3(BJ)": 139.1, "PBE0-D3(BJ)": 158.4, "r²SCAN-D4": 173.2}, {"member": "MoBr4 + Si2H6 → MoHBr3 + SiH3SiH2Br (MoBr4 as a triplet) (MoHBr3 as a triplet)", "ωB97M-V": 91.7, "PW6B95-D3(BJ)": 79.8, "PBE0-D3(BJ)": 79.0, "r²SCAN-D4": 91.8}, {"member": "MoBr4 + SiCl4 → MoBr3Cl + SiBrCl3 (MoBr4 as a triplet) (MoBr3Cl as a triplet)", "note": "Its own record has doubts.", "ωB97M-V": 109.3, "PW6B95-D3(BJ)": 100.9, "PBE0-D3(BJ)": 98.9, "r²SCAN-D4": 111.7}, {"member": "MoBr4 + SiH(CH3)3 → MoHBr3 + SiBr(CH3)3 (MoBr4 as a triplet) (MoHBr3 as a triplet)", "ωB97M-V": 62.9, "PW6B95-D3(BJ)": 58.3, "PBE0-D3(BJ)": 55.6, "r²SCAN-D4": 68.6}, {"member": "MoBr4 + SiH2Cl2 → Mo(SiHCl2)Br3 + HBr (MoBr4 as a triplet) (Mo(SiHCl2)Br3 as a triplet)", "ωB97M-V": 136.4, "PW6B95-D3(BJ)": 122.4, "PBE0-D3(BJ)": 109.2, "r²SCAN-D4": 115.9}, {"member": "MoBr4 + SiH2Cl2 → MoBr3Cl + SiH2BrCl (MoBr4 as a triplet) (MoBr3Cl as a triplet)", "ωB97M-V": 77.8, "PW6B95-D3(BJ)": 71.7, "PBE0-D3(BJ)": 68.7, "r²SCAN-D4": 79.0}, {"member": "MoBr4 + SiH2Cl2 → MoHBr3 + SiHBrCl2 (MoBr4 as a triplet) (MoHBr3 as a triplet)", "note": "Its own record has doubts.", "ωB97M-V": 90.8, "PW6B95-D3(BJ)": 82.6, "PBE0-D3(BJ)": 76.1, "r²SCAN-D4": 87.9}, {"member": "MoBr4 + SiH2I2 → MoBr3I + SiH2BrI (MoBr4 as a triplet) (MoBr3I as a triplet)", "ωB97M-V": 68.5, "PW6B95-D3(BJ)": 53.3, "PBE0-D3(BJ)": 52.0, "r²SCAN-D4": 66.7}, {"member": "MoBr4 + SiH3N(CH3)2 → Mo(N(CH3)2)Br3 + SiH3Br (MoBr4 as a triplet) (Mo(N(CH3)2)Br3 as a triplet)", "note": "Its own record has doubts.", "ωB97M-V": -3.5, "PW6B95-D3(BJ)": -1.2, "PBE0-D3(BJ)": -4.2, "r²SCAN-D4": 8.5}, {"member": "MoBr4 + SiH4 → Mo(SiH3)Br3 + HBr (MoBr4 as a triplet) (Mo(SiH3)Br3 as a triplet)", "ωB97M-V": 128.6, "PW6B95-D3(BJ)": 119.1, "PBE0-D3(BJ)": 104.7, "r²SCAN-D4": 113.5}, {"member": "MoBr4 + SiHCl3 → Mo(SiCl3)Br3 + HBr (MoBr4 as a triplet) (Mo(SiCl3)Br3 as a triplet)", "ωB97M-V": 149.1, "PW6B95-D3(BJ)": 132.5, "PBE0-D3(BJ)": 120.4, "r²SCAN-D4": 126.9}, {"member": "MoBr4 + TiCl4 → MoBr3Cl + TiBrCl3 (MoBr4 as a triplet) (MoBr3Cl as a triplet)", "note": "Its own record has doubts.", "ωB97M-V": 13.7, "PW6B95-D3(BJ)": 4.8, "PBE0-D3(BJ)": 7.7, "r²SCAN-D4": 20.7}], "agreement": {"margin": 4.0, "all methods": {"on_each_member's_sign": {"agree": 21, "disagree": 1, "too_close_to_tell": 3}, "on_each_pair's_order": {"agree": 279, "disagree": 10, "too_close_to_tell": 11}}, "PW6B95-D3(BJ) against ωB97M-V": {"on_each_member's_sign": {"agree": 23, "disagree": 0, "too_close_to_tell": 2}, "on_each_pair's_order": {"agree": 285, "disagree": 4, "too_close_to_tell": 11}, "mean_difference": -3.4, "mean_absolute_difference_as_percent_of_the_mean_size": 14.3, "mean_absolute_difference_in_changes_between_members_as_percent_of_their_mean_size": 15.9}, "PBE0-D3(BJ) against ωB97M-V": {"on_each_member's_sign": {"agree": 24, "disagree": 0, "too_close_to_tell": 1}, "on_each_pair's_order": {"agree": 287, "disagree": 1, "too_close_to_tell": 12}, "mean_difference": -7.72, "mean_absolute_difference_as_percent_of_the_mean_size": 15.6, "mean_absolute_difference_in_changes_between_members_as_percent_of_their_mean_size": 15.2}, "r²SCAN-D4 against ωB97M-V": {"on_each_member's_sign": {"agree": 22, "disagree": 0, "too_close_to_tell": 3}, "on_each_pair's_order": {"agree": 285, "disagree": 4, "too_close_to_tell": 11}, "mean_difference": -0.852, "mean_absolute_difference_as_percent_of_the_mean_size": 12.2, "mean_absolute_difference_in_changes_between_members_as_percent_of_their_mean_size": 14.9}}}]}